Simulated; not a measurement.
{"title": "Ordered monolayers of R–NH₂ (R = phenyl) on bare Au(111)", "method": "Plane-wave PAW DFT in VASP 6.6.1, at 0 K with no vibrations. rev-vdW-DF2 relaxed the structures, and r²SCAN+rVV10, optB88-vdW and BEEF-vdW are single points on those. The three vdW-DFs use VASP's recommended PAW datasets at 500 eV, and r²SCAN+rVV10 harder ones at 600 eV. The single points have real-space projectors, a dipole correction and on a metal a finer mesh of k-points than the relaxations. Smearing is Gaussian, of 0.15 eV on a metal and otherwise 0.03, and energies are extrapolated to none. At each density, rigid molecules with extended chains were packed from random starts, the learned potential PET-MAD-S with D3 relaxed and varied the best of those, and DFT relaxed the lowest few. The free molecule is the lowest of up to four conformers, with its chain extended.", "known_errors": "This kind of calculation missed our marks against measured monolayers, each of which was compared at its measured density, or else at the one with the lowest energy per molecule. For 33 layers the change of work function was off by 0.5 to 0.6 eV (69 to 87%, by the functional), mostly too negative, which is about as poor as guessing one value. Only 8 of those were measured from a clean face, and there rev-vdW-DF2 was off by 0.4 eV (56%). The tilts of 22 were off by 23° (109%), mostly too large. The thicknesses of 13 were off by 18%, and the densities of 18 by 19%, both mostly too small. The energies are unchecked. A second, harder search of 55 random layers found a packing over 0.1 eV lower for 3 of them, by up to 0.3 eV (16%). It moved their changes of work function, which depend strongly on the packing, by about 0.14 eV (12%) on average, and by up to 1.6 eV. Finer k-points moved 16 layers' energies by at most 0.02 eV (0.3% on average). The layer is a perfect crystal with at most three molecules in its cell, on a flat face. So small a cell can space the heads unevenly, which overstates a layer's crowding. A real layer has disordered chains, domains and pinholes, and may rebuild the face, as thiolates do on Cu, Ag and Au by binding adatoms. The search started from the stated form of the head, with acidic protons free to move, so another form may be lower. No barrier to forming the layer, or to its falling apart, was calculated. The energies leave out the entropy that a gas loses on binding, and any solvent, so they don't by themselves say which density forms. ", "face": {"name": "bare Au(111)", "made": "The slab was cut from the bulk crystal, with 4 atomic layers. The lowest 2 are held at the bulk's places. It keeps the lattice constants of r²SCAN+rVV10, and was relaxed again in each layer's own cell.", "caveat": "The slab lacks the real face's herringbone reconstruction."}, "molecule": {"formula": "C₆H₇N", "smiles": "Nc1ccccc1", "R": "phenyl"}, "equation": "R–NH₂ → RNH₂*", "notation": "* marks what is on the face, and a negative energy is downhill from the clean face and the gas. A tilt is from the face's normal, and the thickness runs from the clean face's highest atom to each molecule's highest, both other than H, and is averaged over the cell's molecules. The change of work function is that of the vacuum level over the face, against that under the slab.", "layers": [{"molecules_per_nm²": 4.58, "area_per_molecule_Å²": 21.8, "molecules_in_the_cell": 2, "k_points": "5×8", "energy_of_the_equation_per_molecule_eV": {"rev-vdW-DF2": -0.79, "r²SCAN+rVV10": -0.86, "optB88-vdW": -0.97, "BEEF-vdW": -0.55}, "energy_per_area_in_rev-vdW-DF2_eV_per_nm²": -3.6, "change_of_work_function_eV": {"rev-vdW-DF2": -0.79, "r²SCAN+rVV10": -0.63, "optB88-vdW": -0.72, "BEEF-vdW": -0.54}, "work_function_of_the_clean_slab_eV": {"rev-vdW-DF2": 5.48, "r²SCAN+rVV10": 5.29, "optB88-vdW": 5.48, "BEEF-vdW": 5.38}, "tilt_of_each_tail_degrees": [43, 45], "thickness_Å": 6.7, "each_molecule's_bonds_to_the_face_Å": ["none", "none"], "packings_relaxed_with_the_potential": 80, "DFT's_other_packings_above_it_eV_per_molecule": [0.01, 0.04], "doubts": ["Some of these results are doubtful; see the notes after them."], "notes_on_the_results": {"doubts": ["No molecule has a bond to the face, going by distances."]}}, {"molecules_per_nm²": 3.92, "area_per_molecule_Å²": 25.5, "molecules_in_the_cell": 2, "k_points": "4×9", "energy_of_the_equation_per_molecule_eV": {"rev-vdW-DF2": -0.91, "r²SCAN+rVV10": -1.02, "optB88-vdW": -1.07, "BEEF-vdW": -0.55}, "energy_per_area_in_rev-vdW-DF2_eV_per_nm²": -3.6, "change_of_work_function_eV": {"rev-vdW-DF2": -1.36, "r²SCAN+rVV10": -1.33, "optB88-vdW": -1.34, "BEEF-vdW": -1.24}, "work_function_of_the_clean_slab_eV": {"rev-vdW-DF2": 5.49, "r²SCAN+rVV10": 5.3, "optB88-vdW": 5.5, "BEEF-vdW": 5.39}, "tilt_of_each_tail_degrees": [52, 55], "thickness_Å": 5.7, "each_molecule's_bonds_to_the_face_Å": ["none", "N–Au 2.44"], "packings_relaxed_with_the_potential": 80, "DFT's_other_packings_above_it_eV_per_molecule": [0.0, 0.19], "notes_on_the_results": {"doubts": ["Not every molecule has a bond to the face, going by distances."]}}, {"molecules_per_nm²": 3.43, "area_per_molecule_Å²": 29.1, "molecules_in_the_cell": 1, "k_points": "8×8", "energy_of_the_equation_per_molecule_eV": {"rev-vdW-DF2": -0.82, "r²SCAN+rVV10": -0.96, "optB88-vdW": -0.96, "BEEF-vdW": -0.38}, "energy_per_area_in_rev-vdW-DF2_eV_per_nm²": -2.8, "change_of_work_function_eV": {"rev-vdW-DF2": -1.53, "r²SCAN+rVV10": -1.49, "optB88-vdW": -1.53, "BEEF-vdW": -1.42}, "work_function_of_the_clean_slab_eV": {"rev-vdW-DF2": 5.47, "r²SCAN+rVV10": 5.28, "optB88-vdW": 5.49, "BEEF-vdW": 5.37}, "tilt_of_each_tail_degrees": [54], "thickness_Å": 5.0, "each_molecule's_bonds_to_the_face_Å": ["N–Au 2.52"], "packings_relaxed_with_the_potential": 56, "DFT's_other_packings_above_it_eV_per_molecule": [0.0, 0.04]}], "between_the_densities": {"molecules_per_nm²_with_the_lowest_energy_per_molecule": {"rev-vdW-DF2": 3.92, "r²SCAN+rVV10": 3.92, "optB88-vdW": 3.92, "BEEF-vdW": 3.92}, "one_density_is_within_0.05_eV_of_the_lowest_in_every_method": true, "energy_of_each_added_molecule_eV": {"from 3.43 to 3.92 per nm²": {"rev-vdW-DF2": -1.6, "r²SCAN+rVV10": -1.5, "optB88-vdW": -1.8, "BEEF-vdW": -1.7}, "from 3.92 to 4.58 per nm²": {"rev-vdW-DF2": -0.1, "r²SCAN+rVV10": 0.1, "optB88-vdW": -0.4, "BEEF-vdW": -0.5}}, "note": "An added molecule's energy is a small difference between two layers, which magnifies their errors several times."}, "structure_of_one_layer": {"molecules_per_nm²": 3.43, "cell_Å": [[5.799, 0.0, 0.0], [2.899, 5.022, 0.0], [0.0, 0.0, 30.0]], "atoms_Å": ["Au 4.35 4.18 1.00 held", "Au 5.80 3.35 3.37 held", "Au 7.24 2.51 5.74", "Au 2.88 1.67 8.16", "Au 2.90 1.67 1.00 held", "Au 4.35 0.84 3.37 held", "Au 5.80 0.01 5.73", "Au 4.34 4.19 8.16", "Au 7.25 4.18 1.00 held", "Au 2.90 3.35 3.37 held", "Au 4.35 2.51 5.73", "Au 5.77 1.68 8.16", "Au 5.80 1.67 1.00 held", "Au 1.45 0.84 3.37 held", "Au 2.89 0.00 5.73", "Au 7.23 4.19 8.17", "N 6.08 1.60 10.66", "C 5.01 1.96 11.50", "C 4.16 0.99 12.04", "C 3.11 1.36 12.87", "C 2.86 2.70 13.16", "C 3.69 3.67 12.60", "C 4.75 3.32 11.76", "H 6.89 2.21 10.70", "H 6.35 0.61 10.71", "H 4.35 -0.07 11.82", "H 2.49 0.58 13.33", "H 2.04 2.99 13.82", "H 3.52 4.72 12.83", "H 5.39 4.08 11.31"]}, "run_times": ["rev-vdW-DF2 relaxation of a molecule in VASP, with the learned potential PET-MAD-S choosing the steps (14 atoms): 173 s on 32 vCPUs (AMD EPYC).", "single points of a molecule in VASP, in rev-vdW-DF2, optB88-vdW, BEEF-vdW (14 atoms): 214 s on 32 vCPUs (AMD EPYC).", "single points of a molecule in VASP, in r²SCAN+rVV10 (14 atoms): 139 s on 32 vCPUs (AMD EPYC).", "search over packings with the learned potential PET-MAD-S and D3, 2 runs (52 to 56 atoms): 263 to 332 s each on 32 vCPUs (AMD EPYC, Intel Xeon).", "rev-vdW-DF2 relaxation in VASP, with the learned potential PET-MAD-S choosing the steps, 6 runs (52 to 56 atoms): 549 to 2,627 s each on 32 vCPUs (AMD EPYC).", "rev-vdW-DF2 relaxation in VASP, with the learned potential PET-MAD-S choosing the steps, 12 runs (16 to 30 atoms): 329 to 1,753 s each on 16 vCPUs (AMD EPYC, Intel Xeon).", "single points in VASP, in rev-vdW-DF2, optB88-vdW, BEEF-vdW, 4 runs (52 to 56 atoms): 1,501 to 1,958 s each on 32 vCPUs (AMD EPYC, Intel Xeon).", "single points in VASP, in rev-vdW-DF2, optB88-vdW, BEEF-vdW, 8 runs (16 to 30 atoms): 841 to 3,706 s each on 16 vCPUs (AMD EPYC).", "single points in VASP, in r²SCAN+rVV10, 6 runs (16 to 56 atoms): 1,016 to 3,558 s each on 32 vCPUs (AMD EPYC, Intel Xeon).", "single points in VASP, in rev-vdW-DF2, with spin, 2 runs (52 to 56 atoms): 560 to 655 s each on 32 vCPUs (AMD EPYC).", "search over packings with the learned potential PET-MAD-S and D3 (30 atoms): 165 s on 16 vCPUs (AMD EPYC).", "single points in VASP, in rev-vdW-DF2, with spin (30 atoms): 457 s on 16 vCPUs (Intel Xeon)."]}